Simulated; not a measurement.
{"formula": "NaMnS2", "space_group": "Pmn2_1", "property": "magnetic ground state among collinear orders", "method": {"name": "r²SCAN", "program": "dft", "known_error": "On insulators without a U in our tests, it told rightly whether a magnet has a net moment or is an antiferromagnet in 124 of 135, missed measured ordered moments by 0.4 μB on average, and gave an order to 9 of 22 that really have none. Its competing phases and elements may have used any of our builds. Put on one zero, their energies agreed within 0.13 meV per atom in nine of ten, but about one magnetic run in fifty ended in another state."}, "notes": ["The moments are spins alone, and a site's is that within a sphere whose radius is about 0.4 of its atom's shortest bond."], "caution": "Some of these results are doubtful; see the notes after them.", "structure": {"cell": {"a": 3.44, "b": 7.659, "c": 5.774}, "sites": [["Na", "2a", 0, 0.1265, 0], ["Mn", "2a", 0, 0.6213, 0.0092], ["S", "2a", 0, 0.1698, 0.4937], ["S", "2a", 0, 0.5841, 0.4512]], "relaxed_in": "r²SCAN", "starting_structure": "a guess, made by putting other elements into another crystal's structure, and relaxing or resizing it with learned potentials"}, "values": {"magnetic_order": "antiferromagnetic", "kind_of_order_is_decided_in_this_method": true, "net_moment_μB_per_formula_unit": 0.0, "site_moments_μB": {"Mn": [3.58, -3.58]}, "list_of_orders": [{"order": "the ground state's order (spins opposed in all of the Mn–Mn pairs at 3.45 Å, half at 3.91 Å, all at 5.91 Å and half at 6.68 Å)", "energy_meV_per_magnetic_atom": -64}, {"order": "spins opposed in all of the Mn–Mn pairs at 3.45 Å, half at 3.91 Å, none at 5.91 Å and half at 6.68 Å", "energy_meV_per_magnetic_atom": -49}, {"order": "spins opposed in half of the Mn–Mn pairs at 3.45 Å, 1/4 at 3.91 Å, half at 5.91 Å and 1/4 at 6.68 Å", "energy_meV_per_magnetic_atom": -37}, {"order": "spins opposed in none of the Mn–Mn pairs at 3.45 Å, half at 3.91 Å, all at 5.91 Å and half at 6.68 Å", "energy_meV_per_magnetic_atom": -36}, {"order": "parallel spins", "energy_meV_per_magnetic_atom": 0}]}, "ground_state": {"method": "r²SCAN", "program": "dft", "energy_above_hull_meV_per_atom": 0}, "notes_on_the_results": {"notes": ["By their coarse meshes of k-points, the list's energies can be several meV off.", "Spins are opposed in all of the Mn–Mn pairs at 3.44 Å and in half at 3.84 Å. The spins form alternating (101) layers, 3.0 Å apart.", "This is the lowest state found from eight collinear starts. The list's distances and energies, per Mn, are from rougher runs with fewer k-points, on the structure relaxed from parallel spins. With the two compared states relaxed and with the full k-points, this state lies 70 meV per Mn below parallel spins. The list leaves out further states, from −28 up.", "Without a U, the gap in r²SCAN of a compound with moments on an open d shell can be several times too narrow."]}}